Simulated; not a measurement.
{"formula": "V2Ru5As", "space_group": "Pbam", "property": "magnetic ground state among collinear orders", "method": {"name": "r²SCAN", "program": "dft", "known_error": "On metals of V to Ni other than oxides and halides in our tests, it told rightly whether a magnet has a net moment or is an antiferromagnet in 82 of 96, made strong magnets' net moments 14% too large on average, and gave moments to 13 of 22 that have no magnetic order. Its competing phases and elements may have used any of our builds. Put on one zero, their energies agreed within 0.13 meV per atom in nine of ten, but about one magnetic run in fifty ended in another state."}, "values": {"magnetic_order": "none", "kind_of_order_is_decided_in_this_method": true, "net_moment_μB_per_formula_unit": 0.0}, "structure": {"cell": {"a": 5.276, "b": 10.19, "c": 4.002}, "sites": [["V", "4g", 0.1481, 0.1444, 0], ["Ru", "2b", 0, 0, 0.5], ["Ru", "4g", 0.178, 0.3916, 0], ["Ru", "4h", 0.1046, 0.7416, 0.5], ["As", "2d", 0, 0.5, 0.5]], "relaxed_in": "r²SCAN", "starting_structure": "a guess, made by putting other elements into another crystal's structure, and relaxing or resizing it with learned potentials"}, "ground_state": {"method": "r²SCAN", "program": "dft", "energy_above_hull_meV_per_atom": 0}, "notes_on_the_results": {"notes": ["No lower state came from starting with parallel or opposed spins."]}}